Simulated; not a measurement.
{"formula": "La3CuO2Se3", "space_group": "Pnma", "property": "band gap", "method": {"name": "HSE06, without phonons or spin–orbit coupling, but for the values that name the coupling", "program": "dft", "known_error": "In our tests on 80 compounds of Cu or Ag, HSE06 missed the measured gap by 0.35 eV on average, and was usually too narrow."}, "structure": {"cell": {"a": 14.538, "b": 4.044, "c": 12.858}, "sites": [["La", "4c", 0.0755, 0.25, 0.0944], ["La", "4c", 0.2962, 0.25, 0.3928], ["La", "4c", 0.3599, 0.25, 0.094], ["Cu", "4c", 0.4123, 0.25, 0.8255], ["O", "4c", 0.2239, 0.25, 0.9914], ["O", "4c", 0.4282, 0.25, 0.4942], ["Se", "4c", 0.0564, 0.25, 0.7671], ["Se", "4c", 0.0872, 0.25, 0.431], ["Se", "4c", 0.2806, 0.25, 0.707]], "relaxed_in": "r²SCAN", "starting_structure": "a guess, made by putting other elements into another crystal's structure, and relaxing or resizing it with learned potentials"}, "values": {"band_gap_eV": 1.53, "gap_type": "direct", "valence_top_at": "Γ", "conduction_bottom_at": "Γ", "least_direct_gap_eV": 1.53, "band_gap_with_spin_orbit_eV": 1.51}, "ground_state": {"method": "r²SCAN", "program": "dft", "energy_above_hull_meV_per_atom": 0, "band_gap_eV": 1.04, "magnetic_order": "none"}, "notes_on_the_results": {"notes": ["The gap with spin–orbit coupling is HSE06's, less the 0.02 eV that the coupling takes from the gap in r²SCAN on this structure."]}, "run_times": {"this_property": ["HSE06 single point with band energies (36 atoms, 12 k-points, bands at 2 k-points): 74 s on 32 vCPUs (Intel Xeon).", "r²SCAN+SOC single point with band energies (36 atoms, 12 k-points, with a search for the band edges over many further k-points): 2.0 min on 16 vCPUs (AMD EPYC).", "Together these used 72 vCPU-minutes.", "Of these, the runs added for a study of the band edges with spin–orbit coupling (methods run: r²SCAN+SOC) used 32 vCPU-minutes.", "A calculation may also rest on runs that weren't added for it."]}}